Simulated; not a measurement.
{"property": "nucleation of a metal on a surface: a small cluster, flat against heaped", "metal": "Ag", "atoms": 6, "substrate": "monolayer 1T-SnS₂", "series": ["Ag clusters on monolayer 1T-SnS₂, by the number of atoms", "Clusters of 6 atoms on monolayer 1T-SnS₂, by the metal", "Clusters of 6 Ag atoms, by the substrate"], "slab": "It's one free-standing layer. Its cell has 48 atoms.", "method": "Plane-wave PAW DFT, with a dipole correction, a 2×2 k-mesh and 0.03 eV of Gaussian smearing, from which the energies are extrapolated to none. r²SCAN+rVV10 (cutoff 450 eV) chose the structures. PBEsol (420 eV) and rev-vdW-DF2 (420 eV) relaxed those again wherever they give a value, with no wider search. Each of these has its own lattice constant. HSE06+D3(BJ) (420 eV) gives single points on r²SCAN+rVV10's structures. In the DFT code each final energy had a search for lower electronic states with collinear spins, which doesn't try every magnetic order. There is no spin–orbit, zero-point or thermal term, and no vibrations were calculated. The free atom is in each method's lowest state, which needn't be the real atom's.", "search": "The learned potentials PET-MAD-S v1.6.0 and PET-OMat-S v1.0.0 (with D3) and a third one relaxed 522 random, grown and altered starts, and any that split or came within 4.3 Å of its periodic image was dropped. r²SCAN+rVV10 at 450 eV on a 1×1 k-mesh shifted off Γ began to relax 13 of their low structures, and went on with 4, of which 2 had the full settings. A potential also chose some of the relaxations' steps, but every structure here ends on DFT's own forces (at most 0.06 eV/Å, or 0.08 in the other relaxed methods).", "definitions": "A cluster is heaped if an atom sits on top of others, or stands over 1.2 Å above one and clearly further from the slab, so an upright one counts. Any other is called flat, and can be tilted, puckered or even three-dimensional. Either may be a saddle. One under which a bond of the slab has parted counts apart, as reacted. Reactions, alloying and defects weren't searched for. But for their difference, the energies are of the lower of flat and heaped, and a positive binding is a gain.", "known_errors": "This method missed our own marks against measurements. In r²SCAN+rVV10, dimers' binding on metals had a median error of 47% (0.09 eV; always guessing the measured median gives 34%), too strong in 6 of 14, with the right sign in 10 of 11 changes over 0.1 eV. Lone atoms' binding, nearly all on metals, had a median error of 26% (0.53 eV; always guessing the measured median gives 15%), too strong in 21 of 26, with the right sign in 48 of 62 changes over 0.1 eV. Whether the flat cluster of six is the lower gave the observed wetting in 50 of 59 pairs, and wrongly said 'wets' in 9 and 'does not wet' in 0, while guessing that metals alone are wetted gets 50. No nitride, silica or passivated face was among these. A search of twice the effort from another seed, on 25 random pairs of this sort, ended over 0.1 eV lower for 8 of 129 structures and as much higher for 1 (by at most 1.2 eV, or 11% of that one's binding against free atoms). It found 6 forms that the first hadn't, and missed 3. With a denser mesh (and a metal one layer thicker) or a wider sheet, the binding per atom of 12 clusters of four against free atoms moved by at most 0.09 eV (2%). Heaped less flat moved by at most 0.11 eV (10% of its mean size), but for one case whose new search missed the lowest heap, by 2.0 eV.", "doubts": ["Some of these results are doubtful; see the notes after them."], "energies_eV": {"binding per atom, against lone adatoms": {"r²SCAN+rVV10": 0.35, "PBEsol": 0.22, "rev-vdW-DF2": 0.22, "HSE06+D3(BJ)": 0.36}, "binding of the last atom, against a lone adatom": {"r²SCAN+rVV10": 0.59, "PBEsol": 0.37, "rev-vdW-DF2": 0.38}, "energy per atom over the bulk metal": {"r²SCAN+rVV10": 1.06, "PBEsol": 0.93, "rev-vdW-DF2": 0.84}, "binding per atom, against free atoms": {"r²SCAN+rVV10": 2.11, "PBEsol": 2.16, "rev-vdW-DF2": 1.93, "HSE06+D3(BJ)": 1.93}, "binding against two clusters, of 4 and 2 atoms": {"r²SCAN+rVV10": 1.26, "PBEsol": 1.0, "rev-vdW-DF2": 0.95, "HSE06+D3(BJ)": 1.24}, "binding against two clusters, of 3 and 3 atoms": {"r²SCAN+rVV10": 0.92, "PBEsol": 0.83, "rev-vdW-DF2": 0.64}}, "agreement_on_the_sign": {"binding per atom, against lone adatoms": "all 4 methods agree"}, "forms_not_found": {"flat": "Of the flat structures that r²SCAN+rVV10 followed, 2 became heaped."}, "structures_in_r²SCAN+rVV10": {"surface_cell_ang": [[14.62, 0.0], [7.31, 12.66]], "heaped": {"shape": "three-dimensional", "raised_atoms": 2, "distances_between_neighbours_ang": [2.68, 2.69, 2.7, 2.71, 2.72, 2.73, 2.74, 2.85, 2.89, 2.9], "each_atom's_nearest_in_the_slab_ang": ["S 4.08", "S 2.49, S 2.83", "S 2.55", "S 2.56, S 2.70, S 2.93", "S 2.56, S 2.74, S 2.76", "S 3.65"], "heights_over_the_clean_slab's_highest_atom_but_H_ang": [3.83, 1.91, 2.05, 1.69, 1.65, 3.5], "largest_move_of_a_slab_atom_but_H_ang": 0.21, "bader_charge_e": 1.09, "atoms'_Hirshfeld_moments_muB": [0.0, 0.0, 0.0, 0.0, 0.0, 0.0], "moment_of_the_cell_muB": 0.0, "work_function_eV": 4.21, "binding_within_the_cluster_lifted_off_and_frozen_eV": 8.36, "binding_of_that_frozen_cluster_to_the_slab_eV": 4.33, "distance_to_its_periodic_image_ang": 10.5, "atoms_from_its_middle_ang": ["Ag 1.21 -1.88 1.40", "Ag 1.70 -0.01 -0.53", "Ag 0.15 2.43 -0.39", "Ag -2.24 1.21 -0.74", "Ag -0.34 -1.98 -0.79", "Ag -0.49 0.23 1.06"], "nearest_slab_atoms_ang": ["S 3.33 0.10 -2.42", "S 1.50 3.28 -2.38", "S -2.03 -3.00 -2.43", "S -3.85 0.15 -2.43", "S -2.10 3.28 -2.47", "S -0.24 0.09 -2.58", "S 1.55 -3.04 -2.50"]}}, "states_in_HSE06+D3(BJ)": {"heaped": {"moment_of_the_cell_muB": 0.0, "work_function_eV": 4.02}, "clean slab": {"band_edges_from_the_vacuum_on_a_3x3_mesh_through_Gamma_eV": [-7.41, -4.94]}}, "lone_adatom": {"binding_against_the_free_atom_eV": {"r²SCAN+rVV10": 1.76, "PBEsol": 1.94, "rev-vdW-DF2": 1.71, "HSE06+D3(BJ)": 1.57}, "in_r²SCAN+rVV10": {"each_atom's_nearest_in_the_slab_ang": ["S 2.54, S 2.55, S 2.55"], "heights_over_the_clean_slab's_highest_atom_but_H_ang": [1.45], "largest_move_of_a_slab_atom_but_H_ang": 0.06, "bader_charge_e": 0.54, "atoms'_Hirshfeld_moments_muB": [0.0], "moment_of_the_cell_muB": 0.0, "work_function_eV": 4.72}}, "free_atom's_unpaired_electrons": {"r²SCAN+rVV10": 1.0, "PBEsol": 1.0, "rev-vdW-DF2": 1.0, "HSE06+D3(BJ)": 1.0}, "bulk_metal_cohesive_energy_eV": {"r²SCAN+rVV10": 3.17, "PBEsol": 3.09, "rev-vdW-DF2": 2.77}, "clean_slab_in_r²SCAN+rVV10": {"band_edges_from_the_vacuum_on_a_3x3_mesh_through_Gamma_eV": [-7.12, -5.16]}, "other_runs": "Those of the lone adatom, the clean slab and the other references are in this pair's record of two atoms, and each smaller cluster's in its own.", "notes_on_the_results": {"doubts": ["The program questioned the state or energy of the heaped cluster in HSE06+D3(BJ) (excitonic_instability)."]}, "run_times": ["relaxations with a learned potential, and not DFT, 4 runs (54 atoms): 2 to 27 s each on one shared H100.", "search for a cluster's structures on the learned potential PET-MAD-S v1.6.0 (54 atoms): 363 s on 8 vCPUs (AMD EPYC).", "search for a cluster's structures on the learned potential PET-OMat-S v1.0.0 (54 atoms): 226 s on 8 vCPUs (AMD EPYC).", "r²SCAN+rVV10 points of a first look at a cluster (first steps chosen on PET-MAD-S v1.6.0, corrected to them), in the DFT code, 5 runs (54 atoms): 103 to 369 s each on 8 vCPUs (AMD EPYC, AMD EPYC 9755, Intel Xeon).", "r²SCAN+rVV10 points of a first look at a cluster (first steps chosen on PET-OMat-S v1.0.0, corrected to them), in the DFT code, 5 runs (54 atoms): 96 to 210 s each on 8 vCPUs (AMD EPYC, AMD EPYC 9755, Intel Xeon).", "r²SCAN+rVV10 points of a first look at a cluster, in the DFT code, 3 runs (54 atoms): 87 to 115 s each on 8 vCPUs (AMD EPYC).", "r²SCAN+rVV10 points that relax a cluster (first steps chosen on PET-OMat-S v1.0.0, corrected to them), in the DFT code, 2 runs (54 atoms): 92 to 135 s each on 8 vCPUs (Intel Xeon).", "r²SCAN+rVV10 points that relax a cluster (first steps chosen on PET-MAD-S v1.6.0, corrected to them), in the DFT code (54 atoms): 60 s on 8 vCPUs (AMD EPYC).", "r²SCAN+rVV10 points that relax a cluster, in the DFT code (54 atoms): 64 s on 8 vCPUs (AMD EPYC).", "r²SCAN+rVV10 points that relax a cluster, with the search for lower states (first steps chosen on PET-OMat-S v1.0.0, corrected to them), in the DFT code, 2 runs (54 atoms): 197 to 302 s each on 16 vCPUs (AMD EPYC).", "PBEsol points that relax a cluster, with the search for lower states (first steps chosen on PET-OMat-S v1.0.0, corrected to them), in the DFT code (54 atoms): 137 s on 16 vCPUs (Intel Xeon).", "rev-vdW-DF2 points that relax a cluster, with the search for lower states (first steps chosen on PET-OMat-S v1.0.0, corrected to them), in the DFT code (54 atoms): 336 s on 16 vCPUs (Intel Xeon).", "HSE06+D3(BJ) single point of a cluster on its slab, with the search for lower states, in the DFT code (54 atoms): 42 s on one H100.", "r²SCAN+rVV10 single points of a cluster lifted off its slab, with the search for lower states, in the DFT code (6 atoms): 105 s on 8 vCPUs (AMD EPYC)."]}